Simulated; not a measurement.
{"property": "nucleation of a metal on a surface: a small cluster, flat against heaped", "metal": "Mg", "atoms": 6, "substrate": "bare GaAs(110)", "series": ["Mg clusters on bare GaAs(110), by the number of atoms", "Clusters of 6 atoms on bare GaAs(110), by the metal", "Clusters of 6 Mg atoms, by the substrate"], "slab": "The slab was cut from the bulk crystal, with 5 atomic layers and a bare, relaxed back. The lowest 2 are held. Its cell has 60 atoms.", "method": "Plane-wave PAW DFT, with a dipole correction, a 2×2 k-mesh shifted off Γ and 0.03 eV of Gaussian smearing, from which the energies are extrapolated to none. r²SCAN+rVV10 (cutoff 450 eV) chose the structures. PBEsol (420 eV) and rev-vdW-DF2 (420 eV) relaxed those again wherever they give a value, with no wider search. All are on r²SCAN+rVV10's lattice. HSE06+D3(BJ) (420 eV) gives single points on r²SCAN+rVV10's structures. In the DFT code each final energy had a search for lower electronic states with collinear spins, which doesn't try every magnetic order. There is no spin–orbit, zero-point or thermal term, and no vibrations were calculated. The free atom is in each method's lowest state, which needn't be the real atom's.", "search": "The learned potentials PET-MAD-S v1.6.0 and PET-OMat-S v1.0.0 (with D3) and a third one relaxed 570 random, grown and altered starts, and any that split or came within 4.3 Å of its periodic image was dropped. r²SCAN+rVV10 at 450 eV on a 1×1 k-mesh shifted off Γ began to relax 21 of their low structures, and went on with 7, of which 4 had the full settings. A potential also chose some of the relaxations' steps, but every structure here ends on DFT's own forces (at most 0.06 eV/Å, or 0.08 in the other relaxed methods).", "definitions": "A cluster is heaped if an atom sits on top of others, or stands over 1.2 Å above one and clearly further from the slab, so an upright one counts. Any other is called flat, and can be tilted, puckered or even three-dimensional. Either may be a saddle. One under which a bond of the slab has parted counts apart, as reacted. Reactions, alloying and defects weren't searched for. But for their difference, the energies are of the lower of flat and heaped, and a positive binding is a gain.", "known_errors": "This method missed our own marks against measurements. In r²SCAN+rVV10, dimers' binding on metals had a median error of 47% (0.09 eV; always guessing the measured median gives 34%), too strong in 6 of 14, with the right sign in 10 of 11 changes over 0.1 eV. Lone atoms' binding, nearly all on metals, had a median error of 26% (0.53 eV; always guessing the measured median gives 15%), too strong in 21 of 26, with the right sign in 48 of 62 changes over 0.1 eV. Whether the flat cluster of six is the lower gave the observed wetting in 50 of 59 pairs, and wrongly said 'wets' in 9 and 'does not wet' in 0, while guessing that metals alone are wetted gets 50. No nitride, silica or passivated face was among these. A search of twice the effort from another seed, on 25 random pairs of this sort, ended over 0.1 eV lower for 8 of 129 structures and as much higher for 1 (by at most 1.2 eV, or 11% of that one's binding against free atoms). It found 6 forms that the first hadn't, and missed 3. With a denser mesh (and a metal one layer thicker) or a wider sheet, the binding per atom of 12 clusters of four against free atoms moved by at most 0.09 eV (2%). Heaped less flat moved by at most 0.11 eV (10% of its mean size), but for one case whose new search missed the lowest heap, by 2.0 eV.", "doubts": ["Some of these results are doubtful; see the notes after them."], "note": "Its flat form's atoms differ in height by 2.0 Å, so that form isn't a level layer.", "energies_eV": {"heaped less flat, for the whole cluster (positive if flat is lower)": {"r²SCAN+rVV10": 0.67, "PBEsol": 0.6, "rev-vdW-DF2": 0.6, "HSE06+D3(BJ)": 0.66}, "binding per atom, against lone adatoms": {"r²SCAN+rVV10": 0.08, "PBEsol": 0.06, "rev-vdW-DF2": 0.04, "HSE06+D3(BJ)": 0.12}, "binding of the last atom, against a lone adatom": {"r²SCAN+rVV10": 0.0, "PBEsol": 0.01, "rev-vdW-DF2": 0.0}, "energy per atom over the bulk metal": {"r²SCAN+rVV10": 0.1, "PBEsol": 0.13, "rev-vdW-DF2": 0.04}, "binding per atom, against free atoms": {"r²SCAN+rVV10": 1.71, "PBEsol": 1.59, "rev-vdW-DF2": 1.33, "HSE06+D3(BJ)": 1.73}, "binding against two clusters, of 4 and 2 atoms": {"r²SCAN+rVV10": 0.92, "PBEsol": 0.77, "rev-vdW-DF2": 0.74, "HSE06+D3(BJ)": 0.98}, "binding against two clusters, of 3 and 3 atoms": {"r²SCAN+rVV10": 0.44, "PBEsol": 0.29, "rev-vdW-DF2": 0.21}}, "agreement_on_the_sign": {"heaped less flat, for the whole cluster (positive if flat is lower)": "all 4 methods agree", "binding per atom, against lone adatoms": "too close to tell, as a value is within 0.04 eV of zero"}, "structures_in_r²SCAN+rVV10": {"surface_cell_ang": [[11.98, 0.0], [0.0, 11.3]], "flat": {"shape": "three-dimensional", "raised_atoms": 0, "distances_between_neighbours_ang": [2.97, 3.07, 3.23, 3.57, 3.68], "each_atom's_nearest_in_the_slab_ang": ["As 2.97, Ga 3.33", "Ga 2.65, As 2.69, As 2.74", "Ga 2.61, As 2.75", "As 2.54, Ga 2.70, As 2.84", "As 2.58, Ga 2.71", "Ga 2.62, As 2.63, As 2.75"], "heights_over_the_clean_slab's_highest_atom_but_H_ang": [2.54, 1.0, 0.89, 0.59, 0.99, 0.87], "largest_move_of_a_slab_atom_but_H_ang": 0.94, "bader_charge_e": 7.22, "atoms'_Hirshfeld_moments_muB": [0.0, 0.0, 0.0, 0.0, 0.0, 0.0], "moment_of_the_cell_muB": 0.0, "highest_filled_and_lowest_empty_level_on_the_mesh_from_the_vacuum_eV": [-4.12, -3.09], "binding_within_the_cluster_lifted_off_and_frozen_eV": 1.11, "binding_of_that_frozen_cluster_to_the_slab_eV": 9.16, "distance_to_its_periodic_image_ang": 5.7, "atoms_from_its_middle_ang": ["Mg -1.37 0.63 1.39", "Mg 0.30 2.92 -0.15", "Mg 1.85 -1.75 -0.26", "Mg 4.65 -2.69 -0.55", "Mg -1.71 -2.00 -0.16", "Mg -3.73 2.90 -0.28"], "nearest_slab_atoms_ang": ["As 6.46 -4.33 -1.25", "As -1.58 -4.34 -1.24", "Ga 0.21 -0.10 -1.44", "Ga -3.50 5.39 -1.05", "As -5.58 1.23 -1.13", "Ga 0.35 5.40 -1.05", "As 2.22 1.38 -1.24", "Ga 4.23 -0.08 -1.08", "Ga -3.59 -0.31 -1.12", "As -1.66 1.50 -1.43", "As 2.39 -4.26 -1.24", "As 4.38 -1.46 -3.29", "Ga 4.44 -5.47 -1.84", "As -3.65 4.17 -3.32", "Ga 6.41 -2.95 -3.35", "Ga -1.65 -3.09 -3.37", "Ga 2.38 -2.93 -3.40"]}, "heaped": {"shape": "three-dimensional", "raised_atoms": 1, "distances_between_neighbours_ang": [2.81, 2.93, 2.98, 3.05, 3.35, 3.38], "each_atom's_nearest_in_the_slab_ang": ["As 3.53", "Ga 2.62, As 2.64, As 2.66", "Ga 2.81, As 2.90, Ga 3.14", "As 2.61, As 2.66, Ga 2.71, As 2.96", "As 2.66, Ga 2.79", "Ga 2.65, As 2.66, Ga 2.93"], "heights_over_the_clean_slab's_highest_atom_but_H_ang": [3.21, 0.7, 2.0, 0.49, 1.46, 1.13], "largest_move_of_a_slab_atom_but_H_ang": 0.94, "atoms'_Hirshfeld_moments_muB": [0.0, 0.0, 0.0, 0.0, 0.0, 0.0], "moment_of_the_cell_muB": 0.0, "highest_filled_and_lowest_empty_level_on_the_mesh_from_the_vacuum_eV": [-3.67, -2.99], "binding_within_the_cluster_lifted_off_and_frozen_eV": 1.45, "binding_of_that_frozen_cluster_to_the_slab_eV": 8.16, "distance_to_its_periodic_image_ang": 5.3, "atoms_from_its_middle_ang": ["Mg -0.60 1.04 1.71", "Mg -1.37 -3.07 -0.79", "Mg 0.94 -0.97 0.50", "Mg 2.54 -3.08 -1.01", "Mg -2.21 2.76 -0.04", "Mg 0.70 3.32 -0.37"], "nearest_slab_atoms_ang": ["As 4.45 -4.78 -1.53", "Ga -1.42 -0.55 -1.52", "As 0.53 -4.69 -1.67", "Ga 2.54 4.87 -1.48", "As -3.39 0.97 -1.60", "As 0.56 0.98 -1.62", "As -3.31 -4.72 -1.56", "Ga 2.63 -0.46 -1.69", "Ga -1.41 4.92 -1.62", "As 2.56 -1.93 -3.74", "As -1.41 -1.87 -3.71", "Ga 4.52 -3.44 -3.68"]}}, "states_in_HSE06+D3(BJ)": {"flat": {"moment_of_the_cell_muB": 0.0, "highest_filled_and_lowest_empty_level_on_the_mesh_from_the_vacuum_eV": [-4.22, -2.95]}, "heaped": {"moment_of_the_cell_muB": 0.0, "highest_filled_and_lowest_empty_level_on_the_mesh_from_the_vacuum_eV": [-3.72, -2.83]}, "clean slab": {"band_edges_from_the_vacuum_on_a_2x2_mesh_through_Gamma_eV": [-5.33, -4.0]}, "D3's_part_of_heaped_less_flat_which_can_jump_with_coordination_eV": 0.11}, "lone_adatom": {"binding_against_the_free_atom_eV": {"r²SCAN+rVV10": 1.63, "PBEsol": 1.52, "rev-vdW-DF2": 1.29, "HSE06+D3(BJ)": 1.6}, "in_r²SCAN+rVV10": {"each_atom's_nearest_in_the_slab_ang": ["Ga 2.59, As 2.75, As 2.75"], "heights_over_the_clean_slab's_highest_atom_but_H_ang": [0.79], "largest_move_of_a_slab_atom_but_H_ang": 0.73, "bader_charge_e": 1.38, "atoms'_Hirshfeld_moments_muB": [0.0], "moment_of_the_cell_muB": 0.0, "highest_filled_and_lowest_empty_level_on_the_mesh_from_the_vacuum_eV": [-4.75, -3.52]}}, "free_atom's_unpaired_electrons": {"r²SCAN+rVV10": 0.0, "PBEsol": 0.0, "rev-vdW-DF2": 0.0, "HSE06+D3(BJ)": 0.0}, "bulk_metal_cohesive_energy_eV": {"r²SCAN+rVV10": 1.82, "PBEsol": 1.72, "rev-vdW-DF2": 1.37}, "clean_slab_in_r²SCAN+rVV10": {"band_edges_from_the_vacuum_on_a_2x2_mesh_through_Gamma_eV": [-5.17, -4.16]}, "other_runs": "Those of the lone adatom, the clean slab and the other references are in this pair's record of two atoms, and each smaller cluster's in its own.", "notes_on_the_results": {"doubts": ["With 4 Mg a learned potential gave a lower structure that came too near its periodic image, such as an endless chain, so a larger cell may hold a lower and longer shape."]}, "run_times": ["relaxations with a learned potential, and not DFT, 5 runs (66 atoms): 1 to 21 s each on one shared H100.", "search for a cluster's structures on the learned potential PET-MAD-S v1.6.0 (66 atoms): 713 s on 8 vCPUs (AMD EPYC).", "search for a cluster's structures on the learned potential PET-OMat-S v1.0.0 (66 atoms): 377 s on 8 vCPUs (AMD EPYC).", "r²SCAN+rVV10 points of a first look at a cluster, in the DFT code, 11 runs (66 atoms): 11 to 21 s each on one H100.", "r²SCAN+rVV10 points of a first look at a cluster (first steps chosen on PET-MAD-S v1.6.0, corrected to them), in the DFT code, 6 runs (66 atoms): 20 to 35 s each on one H100.", "r²SCAN+rVV10 points of a first look at a cluster (first steps chosen on PET-OMat-S v1.0.0, corrected to them), in the DFT code, 4 runs (66 atoms): 20 to 25 s each on one H100.", "r²SCAN+rVV10 points that relax a cluster, in the DFT code, 3 runs (66 atoms): 8 to 12 s each on one H100.", "r²SCAN+rVV10 points that relax a cluster (first steps chosen on PET-OMat-S v1.0.0, corrected to them), in the DFT code, 2 runs (66 atoms): 13 to 36 s each on one H100.", "r²SCAN+rVV10 points that relax a cluster (first steps chosen on PET-MAD-S v1.6.0, corrected to them), in the DFT code (66 atoms): 42 s on one H100.", "r²SCAN+rVV10 points that relax a cluster, with the search for lower states, in the DFT code, 3 runs (66 atoms): 19 to 21 s each on one H100.", "r²SCAN+rVV10 points that relax a cluster, with the search for lower states (first steps chosen on PET-OMat-S v1.0.0, corrected to them), in the DFT code (66 atoms): 34 s on one H100.", "PBEsol points that relax a cluster, with the search for lower states, in the DFT code (66 atoms): 15 s on one H100.", "rev-vdW-DF2 points that relax a cluster, with the search for lower states, in the DFT code (66 atoms): 18 s on one H100.", "HSE06+D3(BJ) single point of a cluster on its slab, with the search for lower states, in the DFT code, 2 runs (66 atoms): 46 to 47 s each on one H100.", "r²SCAN+rVV10 single points of a cluster lifted off its slab, with the search for lower states, in the DFT code, 2 runs (6 atoms): 12 to 17 s each on one H100.", "PBEsol points that relax a cluster, with the search for lower states (first steps chosen on PET-OMat-S v1.0.0, corrected to them), in the DFT code (66 atoms): 28 s on one H100.", "rev-vdW-DF2 points that relax a cluster, with the search for lower states (first steps chosen on PET-OMat-S v1.0.0, corrected to them), in the DFT code (66 atoms): 22 s on one H100."]}